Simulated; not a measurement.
{"reaction": "GaF3 + AlCl3 → GaClF2 + AlCl2F", "what": "Exchange of ligands in the gas: F on Ga changes places with Cl on the Al of AlCl3.", "about": "One reaction of two uncharged molecules in the gas. The first is a precursor for atomic layer or chemical vapour deposition, a fragment of one or the product of its earlier exchanges, and the other a co-reactant, etchant, by-product or radical that it may meet. Such reactions run where doses overlap, and are only analogues of those on a surface. The reaction was listed by rule, so the same pair may react faster in another way, and its molecules may never have been made. Each is taken as a monomer, though some, such as BH3 and many of Al's, dimerise. Formulas show which atoms are joined, and no multiple bonds.", "method": {"program": "PySCF 2.15.1, in Gaussian basis sets with density fitting. Elements beyond Kr have scalar-relativistic core potentials, and lighter ones no relativity.", "search": "The learned potential OrbMol-v2 searched each molecule's shapes, conformers and spins. It sought the path from random guesses with the bonds half made, and by drawing the free molecules together, and followed each saddle down on both sides. Isomers of one complex are taken to interconvert freely.", "structures": "The lowest few forms of each molecule and the lowest path's saddles were relaxed in ωB97X-D3(BJ), in def2-TZVP with def2-SVP on C and H. So were that path's intermediates, and the reactants' complex and the deepest one where the potential binds them by over 34 kJ/mol, in one whole spin. That functional also gave the harmonic vibrations (by finite differences), the dipoles, the Mayer bond orders and the Hirshfeld charges, whose free atoms are spherical, spin-restricted Hartree–Fock ones.", "energies": "Single points on those structures in def2-TZVPD, with no counterpoise correction. ωB97M-V is the main method, and each molecule has the spin that is lowest in it. Open shells are unrestricted, and so is a singlet saddle, pair's complex or molecule with a partly filled d shell, where ωB97X-D3(BJ) finds that lower. Those states were tested for stability only in that functional, from which the others start. The d⁰ molecules of Cr, Ru and Os were tested too, unless a doubt says otherwise, but are taken as open shells only where all four functionals prefer that by 8 kJ/mol or more, since exact exchange favours it. Other singlet molecules are restricted and untested. r²SCAN has no exact exchange, and usually puts barriers too low. Spin–orbit coupling is left out, but for the levels of free O, OH and halogen atoms, which are from separate first-order PBE0 runs in our DFT code.", "CCSD(T)": "On restricted Hartree–Fock orbitals with a frozen core, in def2-TZVPP, plus MP2's change on going to def2-QZVPP. It isn't extrapolated to a complete basis. Transition metals' outer s and p shells, and the d shells of Ga to Br and In to I, are correlated in these valence bases with no counterpoise correction, which overbinds their saddles and complexes (by up to 26 kJ/mol, or 39%, in a few tests in MP2).", "thermal_terms": "Ideal gases at 1 bar, of rigid rotors with unscaled harmonic vibrations, each in one conformer. The entropy of modes under about 100 cm⁻¹ is damped by Grimme's formula. All the methods share these terms.", "rates": "Transition-state theory from the free reactants over each saddle, with Eckart's tunnelling. That is in series with their meeting, as hard spheres 5 Å across, and with the products' parting, by detailed balance with such a meeting (or for a single product, with its falling apart at kT/h). They're forward rates, in the limit of high pressure, with any complex in a steady state. An error of 10 kJ/mol changes one eightfold at 300 °C. The shared entropies' error can be tenfold too, and isn't in the spread."}, "known_errors": ["Against measurements on small molecules, ωB97M-V missed three of our five marks. Its reaction enthalpies are off by 7 kJ/mol on average (8%) in 27 cases with no transition metal, which passed, and by 20 (24%) in 14 with one, which missed. Its 16 rates of abstraction are off threefold on average, which passed. Its 12 other rates are off twentyfold, and their changes between like cases by 106%, which missed. The worst are its only two of transition metals: Ti(NMe2)4 with NH3 is ten million times too slow, for no known reason, and Fe(CO)4 with H2, which changes spin, 20,000 times too fast. Its 20 activation energies are off by 7 kJ/mol (42%), which missed. In that order CCSD(T), which lacks that Ti case, is off by 6%, 16%, elevenfold, eightfold and 21%. Four more cases have no calculated rate. Nearly all the rates are of silanes and germanes, and none is of Mo, W, Ru, Rh or Ir, nor of an exchange between centres, a silylation, an addition to an oxo or a transfer of O.", "In 47 random cases with a rate, most of them small, a separate search from other random starts gave one over ten times higher in 1 (2%), by 300,000 times, and over ten times lower in 2.", "DFT refines only the potential's lowest saddle for a stage, unless that fails. "], "molecules": {"GaF3": {"spin": "singlet", "reacting_bonds": ["Ga–F 1.73 Å, order 1.06"], "charges_e": ["Ga +0.83"], "dipole_D": 0.02, "symmetry_number": 6}, "AlCl3": {"spin": "singlet", "reacting_bonds": ["Al–Cl 2.07 Å, order 1.27"], "charges_e": ["Al +0.54"], "dipole_D": 0.0, "symmetry_number": 6}, "GaClF2": {"spin": "singlet", "reacting_bonds": ["Ga–Cl 2.09 Å, order 1.22"], "charges_e": ["Ga +0.72"], "dipole_D": 0.96, "symmetry_number": 2}, "AlCl2F": {"spin": "singlet", "reacting_bonds": ["Al–F 1.64 Å, order 1.15"], "charges_e": ["Al +0.64"], "dipole_D": 0.42, "symmetry_number": 2}}, "reaction_enthalpy_at_298_K_kJ_mol": {"ωB97M-V": -58.5, "PW6B95-D3(BJ)": -58.4, "PBE0-D3(BJ)": -56.6, "r²SCAN-D4": -58.1, "CCSD(T)": -60.2, "range": "3.6 kJ/mol, 6% of their mean size", "signs": "agree"}, "of_which_zero_point_kJ_mol": 0.4, "reaction_entropy_at_298_K_J_mol_K": 17.6, "ωB97M-V_reaction_free_energy_at_1_bar_kJ_mol": {"100 °C": -65.1, "200 °C": -66.8, "300 °C": -68.6, "400 °C": -70.4}, "paths": [{"whole_spin": "singlet", "tries": 64, "path": "The lowest found. A lower one may exist.", "stages": [{"no_barrier": "On the potential the free reactants can fall together into an intermediate with both the old and the new bonds with no barrier. ωB97X-D3(BJ) single points at 24 places on that approach, from +0 to -209 kJ/mol over those molecules in their lowest spins, show none over 4 kJ/mol, though one between two of them wouldn't show, and that functional and basis tend to bind more than ωB97M-V does."}, {"no_barrier": "On the potential the free products can fall together into an intermediate with both the old and the new bonds with no barrier. ωB97X-D3(BJ) single points at 22 places on that approach, from +0 to -152 kJ/mol over those molecules in their lowest spins, show none over 4 kJ/mol, though one between two of them wouldn't show, and that functional and basis tend to bind more than ωB97M-V does."}], "lowest_complexes_found": [{"what": "the products' complex", "enthalpy_over_the_free_reactants_at_298_K_kJ_mol": {"ωB97M-V": -240.6, "PW6B95-D3(BJ)": -237.9, "PBE0-D3(BJ)": -233.2, "r²SCAN-D4": -245.1, "range": "11.9 kJ/mol, 5% of their mean size", "signs": "agree"}, "entropy_at_298_K_J_mol_K": -161.4, "parting": ["Ga–F 1.92 Å, order 0.50", "Al–Cl 4.25 Å, order 0.00"], "forming": ["Ga–Cl 2.09 Å, order 1.25", "Al–F 1.80 Å, order 0.66"], "other_bonds_between_the_two": ["F–Al 1.80 Å, order 0.66"], "charge_on_the_first_reactants_atoms_e": 0.03}, {"what": "an intermediate with both the old and the new bonds", "enthalpy_over_the_free_reactants_at_298_K_kJ_mol": {"ωB97M-V": -184.2, "PW6B95-D3(BJ)": -183.0, "PBE0-D3(BJ)": -181.8, "r²SCAN-D4": -189.6, "range": "7.8 kJ/mol, 4% of their mean size", "signs": "agree"}, "entropy_at_298_K_J_mol_K": -155.7, "parting": ["Ga–F 1.93 Å, order 0.48", "Al–Cl 2.29 Å, order 0.68"], "forming": ["Ga–Cl 2.26 Å, order 0.67", "Al–F 1.78 Å, order 0.69"], "charge_on_the_first_reactants_atoms_e": -0.06}]}], "rates": {"no_saddle": "The methods enter only by the reaction's free energy, so their agreement says nothing of the rate's error.", "°C": [100, 200, 300, 400], "log10_rate_constant_cm3_per_molecule_and_s": {"hard spheres": [-9.6, -9.5, -9.5, -9.4]}, "ωB97M-V_log10_chance_per_collision": [0.0, 0.0, 0.0, 0.0], "ωB97M-V_limited_at_300_°C_by": "the reactants' meeting, so this is only a ceiling, and the need to line up can make the real rate far lower"}, "doubts": ["Some of these results are doubtful; see the notes after them."], "notes_on_the_results": {"doubts": ["At 100 °C and 1 bar a complex's free energy in ωB97M-V is 114 kJ/mol under both the free reactants' and the products'. So once collisions have cooled it the pair can be held there, and the products may come far more slowly than this rate, which counts only free reactants."]}, "run_times": ["search over shapes, conformers and spins, with the learned potential OrbMol-v2, 4 runs (4 atoms): 13 to 18 s each on 4 vCPUs (AMD EPYC, Intel Xeon).", "ωB97X-D3(BJ) relaxations and vibrations, and single points in four functionals, in PySCF, 4 runs (4 atoms): 68 to 106 s each on 4 vCPUs (AMD EPYC, Intel Xeon).", "search for a reaction's path, with the learned potential OrbMol-v2 (8 atoms): 135 s on 16 vCPUs (AMD EPYC).", "ωB97X-D3(BJ) single points along a path, in PySCF, 2 runs (8 atoms): 329 to 409 s each on 8 vCPUs (AMD EPYC).", "ωB97X-D3(BJ) relaxation of a complex, its vibrations, and single points in four functionals, in PySCF, 2 runs (8 atoms): 614 to 679 s each on 8 vCPUs (AMD EPYC).", "CCSD(T) in a triple-zeta basis, and MP2 in that and a quadruple-zeta one, in PySCF, 3 runs (4 atoms): 62 to 91 s each on 4 vCPUs (AMD EPYC, Intel Xeon).", "CCSD(T) in a triple-zeta basis, and MP2 in that and a quadruple-zeta one, in PySCF (4 atoms): 58 s on 8 vCPUs (AMD EPYC)."]}